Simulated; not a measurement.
{"series": "On Mo(110) with an adatom, one Mo atom takes 2 of an anionic ligand", "what_changes": "the ligand", "about": "These values are gathered from the members' own records, and the series may have further members that aren't given here. A pair of members is compared in the methods that have both. The methods disagree on it if two put it in opposite orders, each by more than any stated margin, and it's otherwise too close to tell if one is within that margin. Signs are counted likewise. A percentage is null where the mean size is within the margin. Agreement between methods doesn't show that they're right.", "quantities": [{"quantity": "the energy to take up the last ligand from its acid, in eV", "methods_and_checks": ["A model of a step in thermal atomic layer etching. Materials and reagents are varied systematically, so this pair needn't be a known or workable etch. Each value is the energy of its equation's right side less the left, so a large positive one is a very unfavourable step. What isn't in square brackets is a gas. Each gas is the one written molecule, though some would condense or form dimers, as those of Al and Ga do strongly. Plane-wave PAW DFT, with no zero-point terms. Learned potentials proposed the structures, r²SCAN+rVV10 converged them, and any other method is a single point on those. RPBE has no dispersion term, so can put a state that dispersion binds, as it does a large adsorbed molecule, far too high. This sort of step hasn't been checked against measurements on surfaces."], "members": [{"member": "HCOO", "note": "[Mo with 1 HCOO] + HCOOH → [Mo with 2 HCOO] + 0.5 H₂. A ligand's carbon atoms bond to the terrace. The surface has reduced one HCOO or more, by their Bader charges. By a learned potential, the surface with 2 HCOO on its Mo atom is metastable by about 0.8 eV.", "r²SCAN+rVV10": -2.58, "rev-vdW-DF2": -2.38, "RPBE": -1.43}, {"member": "acac", "note": "[Mo with 1 acac] + Hacac → [Mo with 2 acac] + 0.5 H₂. A ligand's carbon atoms bond to the terrace. The surface has reduced one acac or more, by their Bader charges. acac is acetylacetonate. By a learned potential, the surface with 1 acac on its Mo atom is metastable by about 1.5 eV.", "r²SCAN+rVV10": -4.27, "rev-vdW-DF2": -3.75, "RPBE": -1.6}, {"member": "hfac", "note": "[Mo with 1 hfac] + Hhfac → [Mo with 2 hfac] + 0.5 H₂. A ligand's carbon atoms bond to the terrace. The surface has reduced one hfac or more, by their Bader charges. hfac is hexafluoroacetylacetonate. By a learned potential, the surface with 2 hfac on its Mo atom is metastable by about 1.1 eV.", "r²SCAN+rVV10": -4.54, "rev-vdW-DF2": -3.97, "RPBE": -1.78}], "agreement": {"margin": 0.03, "all methods but RPBE": {"on_each_member's_sign": {"agree": 3, "disagree": 0}, "on_each_pair's_order": {"agree": 3, "disagree": 0}}, "all methods": {"on_each_member's_sign": {"agree": 3, "disagree": 0}, "on_each_pair's_order": {"agree": 3, "disagree": 0}}, "rev-vdW-DF2 against r²SCAN+rVV10": {"on_each_member's_sign": {"agree": 3, "disagree": 0}, "on_each_pair's_order": {"agree": 3, "disagree": 0}, "mean_difference": 0.43, "mean_absolute_difference_as_percent_of_the_mean_size": 11.3, "mean_absolute_difference_in_changes_between_members_as_percent_of_their_mean_size": 18.9}, "RPBE against r²SCAN+rVV10": {"on_each_member's_sign": {"agree": 3, "disagree": 0}, "on_each_pair's_order": {"agree": 3, "disagree": 0}, "mean_difference": 2.19, "mean_absolute_difference_as_percent_of_the_mean_size": 57.8, "mean_absolute_difference_in_changes_between_members_as_percent_of_their_mean_size": 82.1}}}, {"quantity": "the energy for the atom to leave with its ligands, in eV", "methods_and_checks": ["A model of a step in thermal atomic layer etching. Materials and reagents are varied systematically, so this pair needn't be a known or workable etch. Each value is the energy of its equation's right side less the left, so a large positive one is a very unfavourable step. What isn't in square brackets is a gas. Each gas is the one written molecule, though some would condense or form dimers, as those of Al and Ga do strongly. Plane-wave PAW DFT, with no zero-point terms. Learned potentials proposed the structures, r²SCAN+rVV10 converged them, and any other method is a single point on those. RPBE has no dispersion term, so can put a state that dispersion binds, as it does a large adsorbed molecule, far too high. This sort of step hasn't been checked against measurements on surfaces."], "members": [{"member": "HCOO", "note": "[Mo with 2 HCOO] → [flat surface] + Mo(HCOO)₂. A ligand's carbon atoms bond to the terrace. The surface has reduced one HCOO or more, by their Bader charges. By a learned potential, the surface with 2 HCOO on its Mo atom is metastable by about 0.8 eV.", "r²SCAN+rVV10": 6.17, "rev-vdW-DF2": 6.42, "RPBE": 4.17}, {"member": "acac", "note": "[Mo with 2 acac] → [flat surface] + Mo(acac)₂. A ligand's carbon atoms bond to the terrace. The surface has reduced one acac or more, by their Bader charges. By a learned potential, the surface with 2 acac on its Mo atom is metastable by about 0.6 eV.", "r²SCAN+rVV10": 7.76, "rev-vdW-DF2": 7.54, "RPBE": 3.22}, {"member": "hfac", "note": "[Mo with 2 hfac] → [flat surface] + Mo(hfac)₂. A ligand's carbon atoms bond to the terrace. The surface has reduced one hfac or more, by their Bader charges. In r²SCAN+rVV10 another spin of Mo(hfac)₂ lies within 0.3 eV, which the other methods didn't calculate and may prefer. By a learned potential, the surface with 2 hfac on its Mo atom is metastable by about 1.1 eV.", "r²SCAN+rVV10": 8.53, "rev-vdW-DF2": 8.13, "RPBE": 3.58}], "agreement": {"margin": 0.03, "all methods but RPBE": {"on_each_member's_sign": {"agree": 3, "disagree": 0}, "on_each_pair's_order": {"agree": 3, "disagree": 0}}, "all methods": {"on_each_member's_sign": {"agree": 3, "disagree": 0}, "on_each_pair's_order": {"agree": 1, "disagree": 2}}, "rev-vdW-DF2 against r²SCAN+rVV10": {"on_each_member's_sign": {"agree": 3, "disagree": 0}, "on_each_pair's_order": {"agree": 3, "disagree": 0}, "mean_difference": -0.123, "mean_absolute_difference_as_percent_of_the_mean_size": 3.9, "mean_absolute_difference_in_changes_between_members_as_percent_of_their_mean_size": 27.5}, "RPBE against r²SCAN+rVV10": {"on_each_member's_sign": {"agree": 3, "disagree": 0}, "on_each_pair's_order": {"agree": 1, "disagree": 2}, "mean_difference": -3.83, "mean_absolute_difference_as_percent_of_the_mean_size": 51.2, "mean_absolute_difference_in_changes_between_members_as_percent_of_their_mean_size": 125.0}}}, {"quantity": "the energy of the whole removal from this site, in eV", "methods_and_checks": ["A model of a step in thermal atomic layer etching. Materials and reagents are varied systematically, so this pair needn't be a known or workable etch. Each value is the energy of its equation's right side less the left, so a large positive one is a very unfavourable step. What isn't in square brackets is a gas. Each gas is the one written molecule, though some would condense or form dimers, as those of Al and Ga do strongly. Plane-wave PAW DFT, with no zero-point terms. Learned potentials proposed the structures, r²SCAN+rVV10 converged them, and any other method is a single point on those. RPBE has no dispersion term, so can put a state that dispersion binds, as it does a large adsorbed molecule, far too high. This sort of step hasn't been checked against measurements on surfaces."], "members": [{"member": "HCOO", "note": "[surface] + 2 HCOOH → [flat surface] + Mo(HCOO)₂ + H₂.", "r²SCAN+rVV10": 1.2, "rev-vdW-DF2": 1.9, "RPBE": 1.51}, {"member": "acac", "note": "[surface] + 2 Hacac → [flat surface] + Mo(acac)₂ + H₂.", "r²SCAN+rVV10": 0.43, "rev-vdW-DF2": 1.09, "RPBE": 0.84}, {"member": "hfac", "note": "[surface] + 2 Hhfac → [flat surface] + Mo(hfac)₂ + H₂. In r²SCAN+rVV10 another spin of Mo(hfac)₂ lies within 0.3 eV, which the other methods didn't calculate and may prefer.", "r²SCAN+rVV10": 0.11, "rev-vdW-DF2": 0.79, "RPBE": 0.58}], "agreement": {"margin": 0.03, "all methods but RPBE": {"on_each_member's_sign": {"agree": 3, "disagree": 0}, "on_each_pair's_order": {"agree": 3, "disagree": 0}}, "all methods": {"on_each_member's_sign": {"agree": 3, "disagree": 0}, "on_each_pair's_order": {"agree": 3, "disagree": 0}}, "rev-vdW-DF2 against r²SCAN+rVV10": {"on_each_member's_sign": {"agree": 3, "disagree": 0}, "on_each_pair's_order": {"agree": 3, "disagree": 0}, "mean_difference": 0.68, "mean_absolute_difference_as_percent_of_the_mean_size": 117.2, "mean_absolute_difference_in_changes_between_members_as_percent_of_their_mean_size": 3.7}, "RPBE against r²SCAN+rVV10": {"on_each_member's_sign": {"agree": 3, "disagree": 0}, "on_each_pair's_order": {"agree": 3, "disagree": 0}, "mean_difference": 0.397, "mean_absolute_difference_as_percent_of_the_mean_size": 68.4, "mean_absolute_difference_in_changes_between_members_as_percent_of_their_mean_size": 14.7}}}, {"quantity": "the energy of the whole removal from the bulk crystal, in eV", "methods_and_checks": ["A model of a step in thermal atomic layer etching. Materials and reagents are varied systematically, so this pair needn't be a known or workable etch. Each value is the energy of its equation's right side less the left, so a large positive one is a very unfavourable step. What isn't in square brackets is a gas. Each gas is the one written molecule, though some would condense or form dimers, as those of Al and Ga do strongly. Plane-wave PAW DFT, with no zero-point terms. Learned potentials proposed the structures, r²SCAN+rVV10 converged them, and any other method is a single point on those. RPBE has no dispersion term, so can put a state that dispersion binds, as it does a large adsorbed molecule, far too high. This sort of step hasn't been checked against measurements on surfaces."], "members": [{"member": "HCOO", "note": "[Mo's share of the crystal] + 2 HCOOH → Mo(HCOO)₂ + H₂.", "r²SCAN+rVV10": 2.13, "rev-vdW-DF2": 2.78, "RPBE": 2.28}, {"member": "acac", "note": "[Mo's share of the crystal] + 2 Hacac → Mo(acac)₂ + H₂.", "r²SCAN+rVV10": 1.36, "rev-vdW-DF2": 1.97, "RPBE": 1.61}, {"member": "hfac", "note": "[Mo's share of the crystal] + 2 Hhfac → Mo(hfac)₂ + H₂. In r²SCAN+rVV10 another spin of Mo(hfac)₂ lies within 0.3 eV, which the other methods didn't calculate and may prefer.", "r²SCAN+rVV10": 1.04, "rev-vdW-DF2": 1.67, "RPBE": 1.35}], "agreement": {"margin": 0.03, "all methods but RPBE": {"on_each_member's_sign": {"agree": 3, "disagree": 0}, "on_each_pair's_order": {"agree": 3, "disagree": 0}}, "all methods": {"on_each_member's_sign": {"agree": 3, "disagree": 0}, "on_each_pair's_order": {"agree": 3, "disagree": 0}}, "rev-vdW-DF2 against r²SCAN+rVV10": {"on_each_member's_sign": {"agree": 3, "disagree": 0}, "on_each_pair's_order": {"agree": 3, "disagree": 0}, "mean_difference": 0.63, "mean_absolute_difference_as_percent_of_the_mean_size": 41.7, "mean_absolute_difference_in_changes_between_members_as_percent_of_their_mean_size": 3.7}, "RPBE against r²SCAN+rVV10": {"on_each_member's_sign": {"agree": 3, "disagree": 0}, "on_each_pair's_order": {"agree": 3, "disagree": 0}, "mean_difference": 0.237, "mean_absolute_difference_as_percent_of_the_mean_size": 15.7, "mean_absolute_difference_in_changes_between_members_as_percent_of_their_mean_size": 14.7}}}]}